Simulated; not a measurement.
{"series": "Selective deposition: HfCl₄ [hafnium tetrachloride] on a layer of BuCHCH₂ [1-hexene] on each surface", "what_changes": "the surface", "about": "These values are gathered from the members' own records, and the series may have further members that aren't given here. A pair of members is compared in the methods that have both. The methods disagree on it if two put it in opposite orders, each by more than any stated margin, and it's otherwise too close to tell if one is within that margin. Signs are counted likewise. A percentage is null where the mean size is within the margin. Agreement between methods doesn't show that they're right.", "quantities": [{"quantity": "the whole precursor's adsorption energy on the full layer, in eV", "methods_and_checks": ["Plane-wave PAW DFT on slabs in the DFT code. Learned potentials proposed the structures, r²SCAN+rVV10 converged them, and any other method is a single point on those. Energies have no zero-point terms. Each member has the fastest of its searched reactions, by transition-state theory at 250 °C and 10 Pa, so the sort can change along the series. A product can fall back until its by-product leaves, or until a further step uses it up, which is assumed to take a second. An H atom that splits off an arriving molecule on a metal is assumed not to return. The layer is one packing in a small periodic cell, on an ideal slab, and a missing molecule repeats in every cell. A real layer has a range of gaps, and boundaries and dirt, and can spread aside to make room. A co-reactant can also change it, as by hydrolysing a silane's remaining ligands. So these numbers don't say whether a real film grows. No barrier in a layer has been checked against a measurement. Forty cases on layers were searched again, from another seed and with twice the effort. In r²SCAN+rVV10, 76 bound states moved by 0.06 eV on average (5% of the binding), and three were lower by 0.2 to 0.9 eV. 126 reactions' tops moved by 0.15 eV (13% of their mean distance from the gas's level): 12 were lower by 0.2 to 1.3 eV, and 14 higher by 0.2 to 1.0. So the fastest rate at 250 °C moved over a hundredfold on 17 of 75 faces. Both searches share their potentials and their rules for sites, and can miss the same path. These are calculated steps on ideal slabs, and no forecast of whether or where a film grows, even where the methods agree. A rule that we built on such steps called 22 of 50 published cases of selective deposition rightly (44%), where always saying “no selectivity” gets 25."], "members": [{"member": "bare Cu(111)", "r²SCAN+rVV10": -0.63, "rev-vdW-DF2": -0.52, "optB88-vdW": -0.74}, {"member": "bare Ru(0001)", "r²SCAN+rVV10": -0.51, "rev-vdW-DF2": -0.42, "optB88-vdW": -0.68}, {"member": "bare W(110)", "r²SCAN+rVV10": -0.52, "rev-vdW-DF2": -0.45, "optB88-vdW": -0.66}], "agreement": {"margin": 0.1, "all methods": {"on_each_member's_sign": {"agree": 3, "disagree": 0}, "on_each_pair's_order": {"agree": 0, "disagree": 0, "too_close_to_tell": 3}}, "rev-vdW-DF2 against r²SCAN+rVV10": {"on_each_member's_sign": {"agree": 3, "disagree": 0}, "on_each_pair's_order": {"agree": 0, "disagree": 0, "too_close_to_tell": 3}, "mean_difference": 0.09, "mean_absolute_difference_as_percent_of_the_mean_size": 16.3, "mean_absolute_difference_in_changes_between_members_as_percent_of_their_mean_size": null}, "optB88-vdW against r²SCAN+rVV10": {"on_each_member's_sign": {"agree": 3, "disagree": 0}, "on_each_pair's_order": {"agree": 0, "disagree": 0, "too_close_to_tell": 3}, "mean_difference": -0.14, "mean_absolute_difference_as_percent_of_the_mean_size": 25.3, "mean_absolute_difference_in_changes_between_members_as_percent_of_their_mean_size": null}}}, {"quantity": "the energy of the fastest reaction's top on the full layer, from the reactants, in eV"}, {"quantity": "the whole precursor's adsorption energy on the layer with one molecule missing, in eV", "methods_and_checks": ["Plane-wave PAW DFT on slabs in the DFT code. Learned potentials proposed the structures, r²SCAN+rVV10 converged them, and any other method is a single point on those. Energies have no zero-point terms. Each member has the fastest of its searched reactions, by transition-state theory at 250 °C and 10 Pa, so the sort can change along the series. A product can fall back until its by-product leaves, or until a further step uses it up, which is assumed to take a second. An H atom that splits off an arriving molecule on a metal is assumed not to return. The layer is one packing in a small periodic cell, on an ideal slab, and a missing molecule repeats in every cell. A real layer has a range of gaps, and boundaries and dirt, and can spread aside to make room. A co-reactant can also change it, as by hydrolysing a silane's remaining ligands. So these numbers don't say whether a real film grows. No barrier in a layer has been checked against a measurement. Forty cases on layers were searched again, from another seed and with twice the effort. In r²SCAN+rVV10, 76 bound states moved by 0.06 eV on average (5% of the binding), and three were lower by 0.2 to 0.9 eV. 126 reactions' tops moved by 0.15 eV (13% of their mean distance from the gas's level): 12 were lower by 0.2 to 1.3 eV, and 14 higher by 0.2 to 1.0. So the fastest rate at 250 °C moved over a hundredfold on 17 of 75 faces. Both searches share their potentials and their rules for sites, and can miss the same path. These are calculated steps on ideal slabs, and no forecast of whether or where a film grows, even where the methods agree. A rule that we built on such steps called 22 of 50 published cases of selective deposition rightly (44%), where always saying “no selectivity” gets 25."], "members": [{"member": "bare Cu(111)", "r²SCAN+rVV10": -1.59, "rev-vdW-DF2": -1.17, "optB88-vdW": -1.33}, {"member": "bare Ru(0001)", "note": "It binds more strongly beyond a barrier to its entry.", "r²SCAN+rVV10": -0.74, "rev-vdW-DF2": -0.6, "optB88-vdW": -0.91}, {"member": "bare W(110)", "note": "It binds more strongly beyond a barrier to its entry.", "r²SCAN+rVV10": -0.65, "rev-vdW-DF2": -0.56, "optB88-vdW": -0.77}], "agreement": {"margin": 0.1, "all methods": {"on_each_member's_sign": {"agree": 3, "disagree": 0}, "on_each_pair's_order": {"agree": 2, "disagree": 0, "too_close_to_tell": 1}}, "rev-vdW-DF2 against r²SCAN+rVV10": {"on_each_member's_sign": {"agree": 3, "disagree": 0}, "on_each_pair's_order": {"agree": 2, "disagree": 0, "too_close_to_tell": 1}, "mean_difference": 0.217, "mean_absolute_difference_as_percent_of_the_mean_size": 21.8, "mean_absolute_difference_in_changes_between_members_as_percent_of_their_mean_size": 35.1}, "optB88-vdW against r²SCAN+rVV10": {"on_each_member's_sign": {"agree": 3, "disagree": 0}, "on_each_pair's_order": {"agree": 2, "disagree": 0, "too_close_to_tell": 1}, "mean_difference": -0.01, "mean_absolute_difference_as_percent_of_the_mean_size": 18.5, "mean_absolute_difference_in_changes_between_members_as_percent_of_their_mean_size": 45.7}}}, {"quantity": "the energy of the fastest reaction's top on the layer with one molecule missing, from the reactants, in eV"}]}